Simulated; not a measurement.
{"reaction": "MoI4 + SiH2Cl2 → MoClI3 + SiH2ClI", "what": "Exchange of ligands in the gas: I on Mo changes places with Cl on the Si of SiH2Cl2.", "about": "One reaction of two uncharged molecules in the gas. The first is a precursor for atomic layer or chemical vapour deposition, a fragment of one or the product of its earlier exchanges, and the other a co-reactant, etchant, by-product or radical that it may meet. Such reactions run where doses overlap, and are only analogues of those on a surface. The reaction was listed by rule, so the same pair may react faster in another way, and its molecules may never have been made. Each is taken as a monomer, though some, such as BH3 and many of Al's, dimerise. Formulas show which atoms are joined, and no multiple bonds.", "method": {"program": "PySCF 2.15.1, in Gaussian basis sets with density fitting. Elements beyond Kr have scalar-relativistic core potentials, and lighter ones no relativity.", "search": "The learned potential OrbMol-v2 searched each molecule's shapes, conformers and spins. It sought the path from random guesses with the bonds half made, and by drawing the free molecules together, and followed each saddle down on both sides. Isomers of one complex are taken to interconvert freely.", "structures": "The lowest few forms of each molecule and the lowest path's saddles were relaxed in ωB97X-D3(BJ), in def2-TZVP with def2-SVP on C and H. So were that path's intermediates, and the reactants' complex and the deepest one where the potential binds them by over 34 kJ/mol, in one whole spin. That functional also gave the harmonic vibrations (by finite differences), the dipoles, the Mayer bond orders and the Hirshfeld charges, whose free atoms are spherical, spin-restricted Hartree–Fock ones.", "energies": "Single points on those structures in def2-TZVPD, with no counterpoise correction. ωB97M-V is the main method, and each molecule has the spin that is lowest in it. Open shells are unrestricted, and so is a singlet saddle, pair's complex or molecule with a partly filled d shell, where ωB97X-D3(BJ) finds that lower. Those states were tested for stability only in that functional, from which the others start. The d⁰ molecules of Cr, Ru and Os were tested too, unless a doubt says otherwise, but are taken as open shells only where all four functionals prefer that by 8 kJ/mol or more, since exact exchange favours it. Other singlet molecules are restricted and untested. r²SCAN has no exact exchange, and usually puts barriers too low. Spin–orbit coupling is left out, but for the levels of free O, OH and halogen atoms, which are from separate first-order PBE0 runs in our DFT code.", "CCSD(T)": "On restricted Hartree–Fock orbitals with a frozen core, in def2-TZVPP, plus MP2's change on going to def2-QZVPP. It isn't extrapolated to a complete basis. Transition metals' outer s and p shells, and the d shells of Ga to Br and In to I, are correlated in these valence bases with no counterpoise correction, which overbinds their saddles and complexes (by up to 26 kJ/mol, or 39%, in a few tests in MP2).", "thermal_terms": "Ideal gases at 1 bar, of rigid rotors with unscaled harmonic vibrations, each in one conformer. The entropy of modes under about 100 cm⁻¹ is damped by Grimme's formula. All the methods share these terms.", "rates": "Transition-state theory from the free reactants over each saddle, with Eckart's tunnelling. That is in series with their meeting, as hard spheres 5 Å across, and with the products' parting, by detailed balance with such a meeting (or for a single product, with its falling apart at kT/h). They're forward rates, in the limit of high pressure, with any complex in a steady state. An error of 10 kJ/mol changes one eightfold at 300 °C. The shared entropies' error can be tenfold too, and isn't in the spread."}, "known_errors": ["Against measurements on small molecules, ωB97M-V missed three of our five marks. Its reaction enthalpies are off by 7 kJ/mol on average (8%) in 27 cases with no transition metal, which passed, and by 20 (24%) in 14 with one, which missed. Its 16 rates of abstraction are off threefold on average, which passed. Its 12 other rates are off twentyfold, and their changes between like cases by 106%, which missed. The worst are its only two of transition metals: Ti(NMe2)4 with NH3 is ten million times too slow, for no known reason, and Fe(CO)4 with H2, which changes spin, 20,000 times too fast. Its 20 activation energies are off by 7 kJ/mol (42%), which missed. In that order CCSD(T), which lacks that Ti case, is off by 6%, 16%, elevenfold, eightfold and 21%. Four more cases have no calculated rate. Nearly all the rates are of silanes and germanes, and none is of Mo, W, Ru, Rh or Ir, nor of an exchange between centres, a silylation, an addition to an oxo or a transfer of O.", "In 47 random cases with a rate, most of them small, a separate search from other random starts gave one over ten times higher in 1 (2%), by 300,000 times, and over ten times lower in 2.", "DFT refines only the potential's lowest saddle for a stage, unless that fails. "], "molecules": {"MoI4": {"spin": "triplet", "other_spins_over_it_kJ_mol": {"singlet, as one determinant that mixes spins (⟨S²⟩ is 1.01 in ωB97M-V), so the pure spin's gap can be twice this": {"ωB97M-V": 33.4, "PW6B95-D3(BJ)": 30.6, "PBE0-D3(BJ)": 33.5, "r²SCAN-D4": 39.8}}, "reacting_bonds": ["Mo–I 2.53 Å, order 1.28"], "charges_e": ["Mo +0.34"], "dipole_D": 0.0, "symmetry_number": 12}, "SiH2Cl2": {"spin": "singlet", "reacting_bonds": ["Si–Cl 2.04 Å, order 1.18"], "charges_e": ["Si +0.35"], "dipole_D": 1.23, "symmetry_number": 2}, "MoClI3": {"spin": "triplet", "other_spins_over_it_kJ_mol": {"singlet, as one determinant that mixes spins (⟨S²⟩ is 1.01 in ωB97M-V), so the pure spin's gap can be twice this": {"ωB97M-V": 33.5, "PW6B95-D3(BJ)": 30.8, "PBE0-D3(BJ)": 33.7, "r²SCAN-D4": 40.0}}, "reacting_bonds": ["Mo–Cl 2.22 Å, order 1.13"], "charges_e": ["Mo +0.41"], "dipole_D": 0.52, "symmetry_number": 3}, "SiH2ClI": {"spin": "singlet", "reacting_bonds": ["Si–I 2.41 Å, order 1.18"], "charges_e": ["Si +0.30"], "dipole_D": 1.06, "symmetry_number": 1}}, "reaction_enthalpy_at_298_K_kJ_mol": {"ωB97M-V": 22.3, "PW6B95-D3(BJ)": 27.5, "PBE0-D3(BJ)": 23.8, "r²SCAN-D4": 23.4, "CCSD(T)": 32.8, "range": "10.5 kJ/mol, 40% of their mean size", "signs": "agree"}, "of_which_zero_point_kJ_mol": -0.7, "reaction_entropy_at_298_K_J_mol_K": 24.1, "ωB97M-V_reaction_free_energy_at_1_bar_kJ_mol": {"100 °C": 13.2, "200 °C": 10.5, "300 °C": 7.8, "400 °C": 5.1}, "paths": [{"whole_spin": "triplet", "tries": 192, "path": "The lowest found. A lower one may exist.", "stages": [{"saddle_between": "the reactants' complex and the products' complex, by descents in DFT", "imaginary_mode_cm-1": "122i", "enthalpy_over_the_free_reactants_at_298_K_kJ_mol": {"ωB97M-V": 82.2, "PW6B95-D3(BJ)": 72.7, "PBE0-D3(BJ)": 70.3, "r²SCAN-D4": 86.7, "range": "16.4 kJ/mol, 21% of their mean size", "signs": "agree"}, "of_which_zero_point_kJ_mol": 2.5, "entropy_at_298_K_J_mol_K": -168.8, "parting": ["Mo–I 2.62 Å, order 0.91", "Si–Cl 2.29 Å, order 0.71"], "forming": ["Mo–Cl 2.52 Å, order 0.56", "Si–I 2.71 Å, order 0.64"], "charge_on_the_first_reactants_atoms_e": 0.1, "spin_on_them": 1.93, "structure_Å": "Mo 0.00 0.00 0.00; I 2.08 1.03 -1.04; I -0.15 -0.97 2.43; I -1.77 -0.77 -1.64; I -1.13 2.20 0.74; Cl 1.14 -2.23 -0.23; Si 0.29 -3.47 1.49; H 1.30 -4.48 1.08; H -1.06 -3.65 0.94; Cl 0.21 -4.05 3.50"}], "lowest_complexes_found": [{"what": "the reactants' complex", "enthalpy_over_the_free_reactants_at_298_K_kJ_mol": {"ωB97M-V": -10.8, "PW6B95-D3(BJ)": -16.3, "PBE0-D3(BJ)": -12.5, "r²SCAN-D4": -4.4, "range": "11.9 kJ/mol, 108% of their mean size", "signs": "agree"}, "entropy_at_298_K_J_mol_K": -136.2, "parting": ["Mo–I 2.53 Å, order 1.25", "Si–Cl 2.04 Å, order 1.14"], "forming": ["Mo–Cl 3.82 Å, order 0.04", "Si–I 3.93 Å, order 0.00"], "charge_on_the_first_reactants_atoms_e": 0.02, "spin_on_them": 2.0}]}], "rates": {"°C": [100, 200, 300, 400], "log10_rate_constant_cm3_per_molecule_and_s": {"ωB97M-V": [-26.8, -24.2, -22.5, -21.2], "PW6B95-D3(BJ)": [-25.4, -23.1, -21.6, -20.5], "PBE0-D3(BJ)": [-25.1, -22.9, -21.4, -20.3], "r²SCAN-D4": [-27.4, -24.7, -22.9, -21.6], "range": [2.3, 1.8, 1.5, 1.3]}, "ωB97M-V_log10_chance_per_collision": [-17.2, -14.6, -12.9, -11.8], "ωB97M-V_limited_at_300_°C_by": "a saddle", "ωB97M-V_tunnelling_factor_at_the_highest_saddle": [1.0, 1.0, 1.0, 1.0]}, "run_times": ["search over shapes, conformers and spins, with the learned potential OrbMol-v2, 4 runs (5 atoms): 13 to 23 s each on 4 vCPUs (AMD EPYC, Intel Xeon).", "ωB97X-D3(BJ) relaxations and vibrations, and single points in four functionals, in PySCF, 2 runs (5 atoms): 3,491 to 7,653 s each on 16 vCPUs (AMD EPYC).", "ωB97X-D3(BJ) relaxations and vibrations, and single points in four functionals, in PySCF, 2 runs (5 atoms): 66 to 95 s each on 4 vCPUs (AMD EPYC).", "search for a reaction's path, with the learned potential OrbMol-v2, 2 runs (10 atoms): 201 to 330 s each on 16 vCPUs (AMD EPYC).", "ωB97X-D3(BJ) saddle search and vibrations, and single points in four functionals, in PySCF (10 atoms): 7,678 s on 16 vCPUs (AMD EPYC).", "ωB97X-D3(BJ) relaxation of a complex, its vibrations, and single points in four functionals, in PySCF (10 atoms): 2,828 s on 16 vCPUs (AMD EPYC).", "CCSD(T) in a triple-zeta basis, and MP2 in that and a quadruple-zeta one, in PySCF (5 atoms): 5,067 s on 32 vCPUs (AMD EPYC).", "CCSD(T) in a triple-zeta basis, and MP2 in that and a quadruple-zeta one, in PySCF, 2 runs (5 atoms): 63 to 82 s each on 4 vCPUs (AMD EPYC).", "CCSD(T) in a triple-zeta basis, and MP2 in that and a quadruple-zeta one, in PySCF (5 atoms): 7,544 s on 16 vCPUs (AMD EPYC)."]}